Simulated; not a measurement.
{"formula": "Ca6Tc2N6H", "space_group": "R-3", "property": "band gap", "method": {"name": "HSE06, without phonons or spin–orbit coupling", "program": "The DFT code, with its own PAW data", "known_error": "We have no test on such magnets, and in our tests on 44 magnetic insulators of 3d metals HSE06 missed the measured gap by 0.7 eV on average."}, "notes": ["An atomic sphere holds only a third to three quarters of a 4d or 5d ion's spin."], "caution": "Some of these results are doubtful; see the notes after them.", "structure": {"cell": {"a": 9.061, "c": 9.342}, "sites": [["Ca", "18f", 0.0541, 0.269, 0.1564], ["Tc", "6c", 0, 0, 0.3771], ["N", "18f", 0.0443, 0.2179, 0.687], ["H", "3a", 0, 0, 0]], "relaxed_in": "r²SCAN", "starting_structure": "a guess, made by putting other elements into another crystal's structure, and relaxing or resizing it with learned potentials"}, "values": {"band_gap_eV": 0.25, "gap_type": null, "least_direct_gap_eV": null, "sizes_of_the_largest_moments_within_atomic_spheres_μB": {"Tc": 0.27}}, "ground_state": {"method": "r²SCAN", "program": "dft", "energy_above_hull_meV_per_atom": 0, "band_gap_eV": 0.0, "magnetic_order": "ferromagnetic", "kind_of_order_is_decided_in_this_method": false}, "notes_on_the_results": {"notes": ["By itself the majority spin has a gap of 0.25 eV, and the minority spin one of 1.59.", "The band edges were sought over the whole zone, but the least direct gap wasn't.", "HSE06's state is the lowest that the DFT code found in a search among other orbitals, spin states and valences, in the ground state's cell and magnetic order.", "It lies 2.7 meV per atom below the state that HSE06 reaches without a search, which has no gap.", "Its orbitals appear to be complex ones, which carry currents even without spin–orbit coupling, since the DFT code gave up the symmetry between k and −k for them.", "Exact exchange can favour those in a structure that is held symmetric, whereas a distortion might favour real orbitals, with another gap.", "The search can miss a lower state, and doesn't try orders of the charges or orbitals that need a larger cell.", "The gap is from a k-mesh of 81 points, and changes by under 1% on one of 288.", "HSE06's run for the gap ends with other moments than the ground state's: the net moment per formula unit goes from 0.53 to 1.00 μB.", "The remaining notes are on the crystal's structure and ground state.", "The magnetic order is undecided, since the lowest states are too close to rank with confidence. DFT often gives a metal weak moments that the real one lacks, so this one's may not be real.", "The ground state's Fermi level lies about 0.2 eV above a gap of about 0.9 eV, with 1 electron between them for every 15 atoms."]}, "run_times": {"this_property": ["HSE06 single point (15 atoms, 81 k-points, spin-polarised): 57 s on 16 vCPUs (Intel Xeon).", "HSE06 search for a lower state of the electrons (15 atoms, 81 k-points, spin-polarised): 15 min on 16 vCPUs (Intel Xeon).", "HSE06 single point with a search for the band edges (15 atoms, 81 k-points, spin-polarised): 5.0 min on 16 vCPUs (Intel Xeon).", "HSE06 single point with a search for the band edges, on a denser k-mesh (15 atoms, 288 k-points, spin-polarised): 9.3 min on 16 vCPUs (Intel Xeon).", "Together these used 8.2 vCPU-hours."]}}